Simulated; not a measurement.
{"solid": "MoCl4", "about": "A crystal that was tested as a rival to conductors in their atomic layer deposition. It may be unstable, or no solid at these temperatures. It was relaxed from a database's structure, with no shaking. No other forms were searched, so this needn't be the lowest or the usual one.", "method": "Plane-wave PAW DFT, with no Hubbard U or spin–orbit coupling. rev-vdW-DF2 made the structures, and the other functionals are single points on those. Each energy had a search for lower electronic states, and is extrapolated to no smearing. optB88-vdW is close kin to rev-vdW-DF2, so their agreement shows little, and RPBE has no dispersion, which leaves layered and molecular crystals strained or unbound. Every functional's thermal terms come from rev-vdW-DF2's harmonic phonons (by phonopy), at a fixed volume, with no electronic, magnetic or configurational entropy. Melting, sublimation and other changes of phase are ignored.", "lab_check": "This sort of solid hasn't been checked against measurements here.", "formation_in_eV_an_atom": {"from": "solid Mo and Cl₂ as an ideal gas at 1 bar", "static_energy": {"rev-vdW-DF2": -0.998, "r²SCAN+rVV10": -1.11, "optB88-vdW": -1.075, "RPBE": -0.715}, "agreement_on_that": "The methods agree on the sign, and range over 0.40 eV an atom, or 41% of their mean.", "enthalpy_at_298_K": {"rev-vdW-DF2": -0.981, "r²SCAN+rVV10": -1.093, "optB88-vdW": -1.058, "RPBE": -0.698}, "free_energy_at_200_°C": {"rev-vdW-DF2": -0.669, "r²SCAN+rVV10": -0.781, "optB88-vdW": -0.746, "RPBE": -0.386}, "free_energy_at_300_°C": {"rev-vdW-DF2": -0.606, "r²SCAN+rVV10": -0.718, "optB88-vdW": -0.682, "RPBE": -0.322}, "free_energy_at_400_°C": {"rev-vdW-DF2": -0.543, "r²SCAN+rVV10": -0.655, "optB88-vdW": -0.619, "RPBE": -0.259}}, "in_rev-vdW-DF2": {"space_group": "P-31m (162)", "volume_in_Å³_an_atom": 23.3, "shortest_distances_in_Å": {"Cl–Cl": 3.049, "Cl–Mo": 2.287, "Mo–Mo": 3.201}, "structure": {"cell": {"a_Å": 11.652, "b_Å": 11.652, "c_Å": 5.945, "alpha": 90.0, "beta": 90.0, "gamma": 120.0}, "fractional_positions": "Mo 0.8414 0.6828 0.0000; Mo 0.1586 0.8414 0.0000; Mo 0.1586 0.3172 0.0000; Mo 0.8414 0.1586 0.0000; Mo 0.3172 0.1586 0.0000; Mo 0.6828 0.8414 0.0000; Cl 0.1562 0.4753 0.7751; Cl 0.0000 0.6696 0.7502; Cl 0.8438 0.3190 0.7751; Cl 0.1511 0.0000 0.7462; Cl 0.8438 0.5247 0.2249; Cl 0.6696 0.6696 0.2498; Cl 0.0000 0.8489 0.2538; Cl 0.0000 0.1511 0.7462; Cl 0.4753 0.1562 0.7751; Cl 0.1562 0.6810 0.2249; Cl 0.3304 0.0000 0.2498; Cl 0.3304 0.3304 0.7502; Cl 0.6810 0.1562 0.2249; Cl 0.3190 0.8438 0.7751; Cl 0.1511 0.1511 0.2538; Cl 0.3190 0.4753 0.2249; Cl 0.6696 0.0000 0.7502; Cl 0.5247 0.6810 0.7751; Cl 0.8489 0.8489 0.7462; Cl 0.4753 0.3190 0.2249; Cl 0.5247 0.8438 0.2249; Cl 0.6810 0.5247 0.7751; Cl 0.8489 0.0000 0.2538; Cl 0.0000 0.3304 0.2498"}, "phonons": {"atoms_in_the_supercell": 60, "highest_in_cm⁻¹_with_no_LO–TO_splitting": 397, "zero_point_energy_in_eV_an_atom": 0.038, "entropy_at_298_K_in_J/K_a_mole_of_formula_units": 155.1}}, "Kohn–Sham_gap_in_eV_on_the_k-mesh,_which_can_miss_the_band_edges_or_a_crossing": {"rev-vdW-DF2": 0.22, "r²SCAN+rVV10": 0.34, "optB88-vdW": 0.24, "RPBE": 0.22}, "moments_in_μB": {"r²SCAN+rVV10": {"largest_on_an_atom": 1.19, "net_a_formula_unit": 0.0}, "RPBE": {"largest_on_an_atom": 0.46, "net_a_formula_unit": 0.0}}, "doubts": ["Only collinear magnetic orders that fit this cell were searched. Without a U these functionals describe such a salt's open d shells poorly.", "Some of these results are doubtful; see the notes after them."], "notes_on_the_results": {"doubts": ["1.2% of its modes are imaginary, down to 36i cm⁻¹, so either this structure would distort or the supercell or its k-mesh is too small. They count as 50 cm⁻¹, which makes its entropy doubtful."]}, "run_times": ["rev-vdW-DF2 relaxation of a crystal (30 atoms): 20 s on 16 vCPUs (AMD EPYC).", "rev-vdW-DF2 single point, with a search for lower electronic states (30 atoms): 45 s on 16 vCPUs (AMD EPYC).", "r²SCAN+rVV10 single point, with a search for lower electronic states (30 atoms): 164 s on 16 vCPUs (AMD EPYC).", "optB88-vdW single point, with a search for lower electronic states (30 atoms): 54 s on 16 vCPUs (AMD EPYC).", "RPBE single point, with a search for lower electronic states (30 atoms): 108 s on 16 vCPUs (AMD EPYC).", "rev-vdW-DF2 forces for phonopy's finite displacements, in the DFT code (60 atoms): 191 s on 16 vCPUs (AMD EPYC)."]}